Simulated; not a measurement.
{"material": "I4₁/a CaZnF₄(112) on P4₁2₁2 TeO₂(110)", "family": "junctions of semiconductors and insulators", "design": {"substrate": "TeO2", "film": "CaZnF4", "fit": 1}, "method": "One abrupt interface between two stoichiometric slabs in vacuum, at 0 K, with the film strained to the substrate. Indices are on the axes of each space group's standard setting. Each crystal was relaxed beforehand in r²SCAN+rVV10 in VASP. The learned potential PET-MAD ranked its faces and endings, and with D3 chose the arrangement, and but for magnetic metals and some other magnets set the film's thinning and inner displacements and each slab's far face, which DFT holds as they are. r²SCAN+rVV10 in our DFT code (PAW, 480 eV, dipole correction) relaxed up to 6 Å on each side of the interface, and the same atoms of each slab alone, for up to three pairs of endings. The values are those of the pair with the highest work of separation less the cost of its two cuts, which is the potential's less what the bare slabs gain in DFT. Band edges are those of the unstrained bulk crystals in HSE06, plus any spin–orbit shift from r²SCAN in VASP, lined up by the atoms' potentials in each slab's middle, and followed to the interface along any field there.", "check_against_measurements": {"summary": "The valence offsets were compared with published measurements on 103 pairs, whatever face was measured, and the conduction offsets on 40, many of them derived from measured gaps. They were 0.91 and 0.93 eV off (root mean square). Half of the valence offsets were within 0.38 eV, but 19 missed by over 1 eV, and the worst by 3.9 eV. Sorted afterwards, those with a face that is said to be made neutral by a partly filled plane, or with a warning of a field, did no better than predicting no change, and those with a gap of over 6 eV were about 1.2 eV off. The work and the dipole are unchecked. About a fifth of the library was added after this comparison: most of its magnets, ordered alloys and semimetals, every crystal of over 24 atoms, and those with Pr, Nd or a noble gas.", "properties": {"valence offset": {"bar": "missed, with a mean error in a change of 0.92 eV, against a bar of 0.35 and 1.76 for predicting no change", "least_change_taken_as_resolved": "0.95 eV"}, "conduction offset": {"bar": "missed, with a mean error in a change of 0.70 eV, against a bar of 0.35 and 1.42 for predicting no change", "least_change_taken_as_resolved": "0.95 eV"}}}, "known_limit": "Our DFT code often warns that a k-mesh, which is shifted off Γ, lacks the crystal's symmetry. For 107 bulk crystals with that warning, the HSE06 gaps were within 0.1 eV of VASP's. Its effect on the slabs is untested.", "warnings": ["Nothing tests how far the two crystals would react in time, or whether this interface could be grown. Other faces, endings or oxygen contents can give very different values."], "caution": "Some of these results are doubtful; see the notes after them.", "substrate": {"formula": "TeO2", "space_group": "P4_12_12", "lattice_lengths_A": [4.776, 4.776, 7.6], "face": "(110)", "cells_in_the_ending": 1, "outer_planes_before_relaxing": "Te₂, O₂ at 0.4 Å, O₂ at 1.3 Å, O₂ at 2.0 Å (the cut goes through a plane of Te₄, and leaves it partly filled, with Te₂)", "on_the_relaxed_bare_face": "each element's outermost atom lies at a depth of 0.0 Å for O and 0.4 Å for Te", "hse06_gap_eV": 4.13, "r2scan_rvv10_gap_without_spin_orbit_coupling_eV": 3.46, "spin_orbit_coupling_included": true, "bare_ionisation_energy_eV": 6.07, "bare_electron_affinity_eV": 1.94}, "film": {"formula": "CaZnF4", "space_group": "I4_1/a", "lattice_lengths_A": [5.239, 5.239, 10.921], "face": "(112)", "cells_in_the_ending": 1, "outer_planes_before_relaxing": "F, F₂ at 0.4 Å, F at 0.8 Å, Ca₂Zn₂ at 1.2 Å", "on_the_relaxed_bare_face": "each element's outermost atom lies at a depth of 0.0 Å for F, 1.1 Å for Zn and 1.1 Å for Ca", "note": "The lattice lengths are the unstrained crystal's, and the bare levels the strained film's.", "hse06_gap_eV": 7.82, "r2scan_rvv10_gap_without_spin_orbit_coupling_eV": 6.02, "spin_orbit_coupling_included": true, "bare_ionisation_energy_eV": 10.3, "bare_electron_affinity_eV": 2.48}, "fit": "1 cell of CaZnF₄(112) on 1 of TeO₂(110), with [11-1] along [1-10], in 51.3 Å² and 144 atoms; the film is strained by +2.6% and +2.4% in the plane and −3.0% along its normal", "values": {"valence_offset_eV": -2.77, "conduction_offset_eV": 0.93, "work_of_separation_J_per_m2": 0.62, "shortest_distance_across_A": 1.94, "interface_dipole_eV": 1.46, "alignment": "straddling (type I), with the lower conduction edge in TeO₂ and the higher valence edge in TeO₂"}, "standard_errors": {"work_of_separation_J_per_m2": 0.02, "valence_offset_eV": 0.44, "conduction_offset_eV": 0.44, "interface_dipole_eV": 0.66}, "definitions": {"valence_offset_eV": "The film's valence edge less the substrate's.", "conduction_offset_eV": "The film's conduction edge less the substrate's.", "work_of_separation_J_per_m2": "The energy to part the interface into two relaxed slabs, with the film still strained.", "shortest_distance_across_A": "The shortest distance between an atom of the substrate and one of the film.", "interface_dipole_eV": "How far joining raises the film's levels against the substrate's, from where a common vacuum level puts them.", "standard_errors": "Rough allowances for tied endings, a field in a slab, charge in r²SCAN's bands or a semimetal's gap on the k-mesh. They aren't statistical, and leave out the method's own error."}, "search": ["the learned potential PET-MAD, with D3's dispersion, relaxed 64 placings of 2 pairs of endings, and has a work of separation of 0.67 J/m² for this one", "TeO₂ ends, before relaxing and in one cell of its face, in Te₂, O₂ at 0.4 Å, O₂ at 1.3 Å, O₂ at 2.0 Å (the cut goes through a plane of Te₄, and leaves it partly filled, with Te₂)", "CaZnF₄ ends, before relaxing and in one cell of its face, in F, F₂ at 0.4 Å, F at 0.8 Å, Ca₂Zn₂ at 1.2 Å"], "other_endings": ["in the same DFT with TeO₂ ending in O, Te₂ at 0.5 Å, O at 0.8 Å, O₂ at 1.7 Å (the cut goes through a plane of TeO₂, and leaves it partly filled, with O), which ranks 0.03 J/m² behind: valence offset −3.65 eV, conduction offset +0.05 eV, dipole +0.14 eV and work of separation 0.66 J/m², with a bare ionisation energy of 6.51 eV for TeO₂ and Zn–O nearest across (its joined cell's furthest atom, of O, moved 1.49 Å; less sure, for a rearranged joined cell)", "another pair of endings ties with the first, in this ranking or in the potential's alone, so its values could have come first"], "bonding": "shortest distance across 1.94 Å (Zn–O, the film's atom first); contacts within 1.17 times their covalent radii and 0.7 Å of both atoms' shortest: Zn–O 1.9 per nm² at 1.94 Å, Ca–O 1.9 per nm² at 2.47 Å", "structure": {"cell_A": [[6.754, 0.0, 0.0], [0.0, 7.6, 0.0], [0.0, 0.0, 53.76]], "symbols": "Te Te O O O O O O O O Te Te Te Te O O O O O O O O Te Te Te Te O O O O O O O O Te Te Te Te O O O O O O O O Te Te Te Te O O O O O O O O Te Te Te Te O O O O O O O O Te Te F F F F Ca Ca Zn Zn F F F F F F F F Ca Ca Zn Zn F F F F F F F F Ca Ca Zn Zn F F F F F F F F Ca Ca Zn Zn F F F F F F F F Ca Ca Zn Zn F F F F F F F F Ca Ca Zn Zn F F F F", "substrate_atoms": 72, "positions_from_the_learned_potential_A": [[3.28, 1.98, 7.58], [0.07, 0.45, 7.58], [2.22, 0.45, 7.85], [4.8, 1.0, 7.12], [0.13, 1.95, 8.69], [6.41, 6.65, 8.72], [2.91, 5.32, 9.46], [3.73, 2.4, 9.39], [1.33, 3.46, 10.54], [5.44, 4.39, 10.2], [3.36, 4.0, 10.62], [0.11, 2.04, 10.82], [6.61, 5.78, 10.71], [3.36, 7.57, 10.91], [5.36, 7.1, 11.27], [1.27, 0.55, 10.99], [3.71, 1.39, 12.13], [2.87, 6.18, 12.12], [6.36, 5.15, 12.75], [0.43, 2.32, 12.89], [4.71, 3.31, 13.76], [2.04, 4.29, 13.76], [0.0, 3.8, 14.01], [3.53, 1.9, 14.17], [3.22, 5.7, 14.17], [0.0, 0.0, 14.32], [2.04, 7.11, 14.57], [4.71, 0.49, 14.57], [0.41, 1.41, 15.5], [6.35, 6.19, 15.5], [2.97, 5.21, 16.21], [3.78, 2.39, 16.21], [1.34, 3.31, 17.14], [5.42, 4.29, 17.14], [3.38, 3.8, 17.39], [0.15, 1.9, 17.54], [6.6, 5.7, 17.54], [3.38, 0.0, 17.7], [5.42, 7.11, 17.95], [1.34, 0.49, 17.95], [3.78, 1.41, 18.88], [2.97, 6.19, 18.88], [6.35, 5.21, 19.58], [0.41, 2.39, 19.58], [4.71, 3.31, 20.51], [2.04, 4.29, 20.51], [0.0, 3.8, 20.77], [3.53, 1.9, 20.92], [3.22, 5.7, 20.92], [0.0, 0.0, 21.07], [2.04, 7.11, 21.33], [4.71, 0.49, 21.33], [0.4, 1.33, 22.35], [6.25, 6.11, 22.13], [3.15, 5.18, 22.96], [3.98, 2.4, 22.95], [1.49, 3.27, 23.78], [5.6, 4.39, 24.32], [3.45, 3.75, 24.18], [0.26, 1.94, 24.42], [0.04, 5.86, 24.19], [3.56, 0.14, 24.6], [5.6, 7.28, 24.6], [1.46, 0.56, 24.88], [3.96, 1.59, 25.65], [3.28, 6.28, 25.94], [0.43, 5.7, 26.17], [0.67, 2.75, 26.36], [4.19, 6.02, 28.49], [1.68, 4.66, 28.12], [6.69, 4.21, 27.27], [2.55, 6.47, 27.77], [3.67, 6.54, 46.64], [0.81, 3.84, 45.92], [3.5, 1.9, 46.19], [0.72, 0.51, 45.87], [1.9, 6.0, 45.5], [4.99, 0.29, 45.51], [1.75, 2.14, 45.56], [5.52, 4.13, 45.03], [6.19, 5.91, 45.14], [3.61, 4.45, 44.72], [5.76, 2.29, 44.63], [3.11, 7.54, 44.21], [1.73, 2.47, 43.63], [5.68, 0.03, 43.14], [1.45, 5.53, 43.28], [5.58, 4.28, 42.87], [6.54, 2.1, 42.46], [3.07, 4.0, 42.51], [6.5, 6.0, 42.56], [3.21, 0.24, 42.32], [4.11, 1.94, 42.07], [1.36, 0.48, 41.73], [3.75, 6.08, 41.7], [1.1, 3.66, 41.31], [6.41, 6.2, 40.64], [3.7, 3.76, 40.23], [6.14, 1.76, 40.23], [3.37, 0.4, 39.84], [4.41, 5.89, 39.49], [0.98, 0.17, 39.49], [4.35, 2.06, 39.57], [1.04, 4.0, 39.4], [2.01, 5.66, 39.14], [6.0, 4.31, 38.74], [1.68, 2.29, 38.75], [5.72, 7.46, 38.33], [4.28, 2.4, 37.66], [1.57, 7.56, 37.25], [4.01, 5.56, 37.26], [1.24, 4.2, 36.86], [2.28, 2.09, 36.52], [5.6, 3.97, 36.51], [2.22, 5.86, 36.6], [5.66, 0.2, 36.43], [6.64, 1.86, 36.17], [3.87, 0.51, 35.77], [6.3, 6.09, 35.77], [3.59, 3.66, 35.36], [2.16, 6.2, 34.69], [6.22, 3.75, 34.24], [1.91, 1.78, 34.27], [5.86, 0.38, 33.89], [0.12, 5.86, 33.52], [3.47, 0.15, 33.55], [0.09, 2.02, 33.7], [3.57, 4.02, 33.47], [4.53, 5.68, 33.26], [1.8, 4.35, 32.74], [4.2, 2.33, 32.76], [1.43, 7.46, 32.45], [0.16, 2.24, 31.72], [4.12, 7.58, 31.33], [6.4, 5.38, 31.2], [3.85, 4.23, 30.73], [4.82, 2.07, 30.59], [1.5, 4.06, 30.54], [4.75, 6.02, 30.37], [1.15, 0.55, 30.67], [2.45, 1.91, 30.14], [6.2, 0.34, 29.83], [1.95, 6.42, 29.99], [6.52, 3.15, 29.27]], "relaxed_positions_A": [[3.28, 1.98, 7.58], [0.07, 0.45, 7.58], [2.22, 0.45, 7.85], [4.8, 1.0, 7.12], [0.13, 1.95, 8.69], [6.41, 6.65, 8.72], [2.91, 5.32, 9.46], [3.73, 2.4, 9.39], [1.33, 3.46, 10.54], [5.44, 4.39, 10.2], [3.36, 4.0, 10.62], [0.11, 2.04, 10.82], [6.61, 5.78, 10.71], [3.36, 7.57, 10.91], [5.36, 7.1, 11.27], [1.27, 0.55, 10.99], [3.71, 1.39, 12.13], [2.87, 6.18, 12.12], [6.36, 5.15, 12.75], [0.43, 2.32, 12.89], [4.71, 3.31, 13.76], [2.04, 4.29, 13.76], [0.0, 3.8, 14.01], [3.53, 1.9, 14.17], [3.22, 5.7, 14.17], [0.0, 0.0, 14.32], [2.04, 7.11, 14.57], [4.71, 0.49, 14.57], [0.41, 1.41, 15.5], [6.35, 6.19, 15.5], [2.97, 5.21, 16.21], [3.78, 2.39, 16.21], [1.34, 3.31, 17.14], [5.42, 4.29, 17.14], [3.38, 3.8, 17.39], [0.15, 1.9, 17.54], [6.6, 5.7, 17.54], [3.38, 0.0, 17.7], [5.42, 7.11, 17.95], [1.34, 0.49, 17.95], [3.78, 1.41, 18.88], [2.97, 6.19, 18.88], [6.35, 5.21, 19.58], [0.41, 2.39, 19.58], [4.71, 3.31, 20.51], [2.04, 4.29, 20.51], [0.0, 3.8, 20.77], [3.53, 1.9, 20.92], [3.22, 5.7, 20.92], [0.0, 0.0, 21.07], [2.04, 7.11, 21.33], [4.71, 0.49, 21.33], [0.4, 1.32, 22.36], [6.24, 6.11, 22.13], [3.16, 5.19, 22.98], [3.99, 2.41, 22.97], [1.5, 3.26, 23.78], [5.61, 4.41, 24.35], [3.44, 3.75, 24.18], [0.27, 1.94, 24.4], [0.05, 5.88, 24.16], [3.57, 0.14, 24.6], [5.6, 7.27, 24.6], [1.45, 0.57, 24.88], [3.96, 1.53, 25.7], [3.27, 6.26, 25.92], [0.45, 5.74, 26.17], [0.67, 2.77, 26.35], [4.13, 6.0, 28.46], [1.66, 4.67, 28.1], [6.68, 4.23, 27.22], [2.51, 6.45, 27.7], [3.61, 6.57, 46.59], [0.76, 3.87, 45.87], [3.45, 1.94, 46.14], [0.67, 0.54, 45.82], [1.85, 6.03, 45.44], [4.93, 0.32, 45.45], [1.69, 2.17, 45.51], [5.47, 4.16, 44.97], [6.13, 5.94, 45.09], [3.56, 4.49, 44.66], [5.71, 2.33, 44.57], [3.05, 7.57, 44.15], [1.68, 2.5, 43.57], [5.63, 0.07, 43.08], [1.4, 5.56, 43.23], [5.52, 4.31, 42.81], [6.49, 2.13, 42.4], [3.01, 4.04, 42.45], [6.45, 6.03, 42.5], [3.16, 0.27, 42.27], [4.06, 1.97, 42.01], [1.31, 0.52, 41.67], [3.7, 6.12, 41.65], [1.04, 3.7, 41.25], [6.36, 6.23, 40.58], [3.65, 3.8, 40.17], [6.09, 1.79, 40.17], [3.32, 0.43, 39.78], [4.35, 5.92, 39.43], [0.92, 0.2, 39.43], [4.3, 2.09, 39.51], [0.99, 4.03, 39.35], [1.96, 5.69, 39.08], [5.95, 4.34, 38.68], [1.63, 2.33, 38.69], [5.67, 7.5, 38.28], [4.23, 2.43, 37.61], [1.52, 7.6, 37.2], [3.96, 5.59, 37.2], [1.19, 4.23, 36.81], [2.22, 2.12, 36.46], [5.55, 4.0, 36.45], [2.17, 5.89, 36.54], [5.61, 0.23, 36.37], [6.58, 1.89, 36.11], [3.82, 0.54, 35.71], [6.25, 6.13, 35.71], [3.54, 3.7, 35.3], [2.1, 6.23, 34.63], [6.18, 3.78, 34.2], [1.85, 1.81, 34.23], [5.81, 0.42, 33.86], [0.07, 5.9, 33.45], [3.42, 0.19, 33.49], [0.04, 2.05, 33.63], [3.52, 4.05, 33.4], [4.47, 5.71, 33.25], [1.74, 4.37, 32.7], [4.17, 2.35, 32.73], [1.36, 7.51, 32.42], [0.1, 2.26, 31.68], [4.07, 7.62, 31.3], [6.34, 5.41, 31.17], [3.8, 4.26, 30.76], [4.77, 2.1, 30.53], [1.45, 4.1, 30.49], [4.69, 6.05, 30.32], [1.11, 0.55, 30.62], [2.4, 1.94, 30.14], [6.15, 0.35, 29.8], [1.91, 6.44, 30.0], [6.46, 3.19, 29.26]], "largest_force_eV_per_A": 0.171}, "notes_on_the_results": {"warnings": ["TeO₂'s bare levels, and so the dipole, are those of its partly filled plane, and may be far from a real surface's. So may the line-up, where the crystals hardly bond.", "The joined cell has rearranged, moving an atom of O in TeO₂ by 3.0 Å, and another search could end elsewhere."]}, "run_times": ["structure search with the learned potential PET-MAD and D3 (144 atoms): 591 s on 16 vCPUs (Intel Xeon).", "r²SCAN+rVV10 potentials and edges of a bulk crystal in our DFT code, 2 runs (12 atoms): 5 to 9 s each on 16 vCPUs (AMD EPYC).", "HSE06 band edges of a bulk crystal in our DFT code, 2 runs (12 atoms): 10 to 11 s each on 16 vCPUs (AMD EPYC).", "r²SCAN+rVV10 relaxation of a slab in our DFT code, 5 runs (72 to 144 atoms): 91 to 1,645 s each on 16 vCPUs (AMD EPYC).", "r²SCAN+rVV10 single point of a slab in our DFT code, 5 runs (72 to 144 atoms): 39 to 245 s each on 16 vCPUs (AMD EPYC, Intel Xeon)."]}